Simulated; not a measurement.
{"formula": "CmBr3·6H2O", "space_group": "P2/c", "property": "orbital make-up of the electronic states", "method": {"name": "r²SCAN+rVV10, with Löwdin's projections of the states", "program": "our DFT code", "known_error": "In our tests on 61 crystals, our DFT code and VASP agreed within 0.05 eV on a centre and 1 point on a share nine times in ten, but another choice of orbitals often changes a share by 10 to 60% of itself, and typically moves a centre by 0.1 eV, or by 0.3 for an early metal's d and 0.7 for a metal's p."}, "notes": ["Our DFT code projects the states on free atoms' orbitals, made orthogonal by Löwdin's method, and our own script averages over energy, so counts and shares are approximate.", "A shell's centre is the mean energy of the middle 80% of its filled states, over all its element's atoms, and its marks are the means around their 10% and 90% points. Its count includes its share of the bonds, so a formally empty shell has one too.", "What a shell has below the lowest energy that is counted, as in the 2s bands of N, O and F, is left out, so its count can be short.", "Energies are from the valence-band top, and states are counted down to −12 eV. A shell may have gaps between its marks, so its centre is a mean and needn't be a level. Weight in a distant band can pull a mark far out, and the centre too.", "In reality the 5f states of Cm are much changed by spin–orbit coupling and by correlation, which are left out, so their figures are only a rough guide.", "The shares of the highest filled and the lowest empty state are means over any states that are degenerate with them. Those within 0.3 eV can differ, since a flatter band nearby can outweigh that state.", "The rest of the states lies in shells that aren't named, such as most elements' outer s, or in no orbital, as between the atoms. Most metals' empty p shells aren't projected on, so their neighbours' counts and shares take in part of that weight.", "The d shell of Cm is wide enough to take in part of the neighbours' states, so its weight in the filled states can be too high.", "These states are calculated without spin–orbit coupling, which would split Br 4p.", "The remaining notes are on the crystal's structure and ground state.", "Nearly all the compounds of Cm from which the hull is built are copies of like elements' compounds, so a missing competing phase is likelier than usual.", "In a crystal of molecules, the gap in r²SCAN+rVV10 was typically 35 to 45% narrower than by G₀W₀ in our tests.", "With spin–orbit coupling a gap in r²SCAN+rVV10 is usually too narrow, so it needn't be nearer the real one than the gap without.", "r²SCAN+rVV10 can choose the wrong magnetic order, or give one to a crystal that really has none."], "caution": "The crystal's structure or ground state is in some doubt; see the notes after the results.", "values": {"filled_shells": {"Cm 6d": {"electrons_per_atom": 1.2, "centre_eV": -3.13, "lower_mark_eV": -5.8, "upper_mark_eV": -0.6}, "Cm 5f": {"electrons_per_atom": 7.1, "centre_eV": -0.71, "lower_mark_eV": -1.6, "upper_mark_eV": -0.2}, "O 2p": {"electrons_per_atom": 4.9, "centre_eV": -4.3, "lower_mark_eV": -7.7, "upper_mark_eV": -1.5}, "H 1s": {"electrons_per_atom": 0.4, "centre_eV": -6.85, "lower_mark_eV": -7.9, "upper_mark_eV": -3.3}, "Br 4p": {"electrons_per_atom": 5.5, "centre_eV": -0.62, "lower_mark_eV": -1.6, "upper_mark_eV": -0.2}}, "shares_within_0.3_eV_of_the_valence_band_top_percent": {"Br 4p": 67, "Cm 5f": 22, "O 2p": 9, "H 1s": 1, "Cm 6d": 1, "the rest": 1}, "shares_within_0.3_eV_of_the_conduction_band_bottom_percent": {"Cm 5f": 97, "Cm 6d": 1, "O 2p": 1, "the rest": 1}, "shares_of_the_highest_filled_state_percent": {"Br 4p": 59, "Cm 5f": 29, "O 2p": 9, "Cm 6d": 1, "the rest": 1}, "shares_of_the_lowest_empty_state_percent": {"Cm 5f": 97, "Br 4p": 1, "the rest": 2}, "other_spins_edge_below_the_valence_band_top_eV": 0.15, "other_spins_edge_above_the_conduction_band_bottom_eV": 0.5, "top_and_bottom_have_opposite_spins": true}, "structure": {"cell": {"a": 8.1, "b": 6.678, "c": 12.454, "beta": 127.15}, "sites": [["Cm", "2e", 0, 0.1663, 0.25], ["O", "4g", 0.0536, 0.4264, 0.1395], ["O", "4g", 0.2713, 0.064, 0.2294], ["O", "4g", 0.3273, 0.3208, 0.4329], ["H", "4g", 0.0303, 0.4512, 0.8916], ["H", "4g", 0.1933, 0.4714, 0.1757], ["H", "4g", 0.2541, 0.0961, 0.1463], ["H", "4g", 0.3328, 0.0692, 0.754], ["H", "4g", 0.3653, 0.3478, 0.5223], ["H", "4g", 0.4538, 0.2678, 0.4501], ["Br", "2f", 0.5, 0.6296, 0.25], ["Br", "4g", 0.209, 0.1607, 0.9509]], "relaxed_in": "r²SCAN+rVV10", "starting_structure": "a guess, made by putting other elements into another crystal's structure, with its cell estimated from like compounds, by learned potentials and a fit to DFT's volumes"}, "ground_state": {"method": "r²SCAN+rVV10", "program": "our DFT code", "energy_above_hull_meV_per_atom": 0, "magnetic_order": "ferromagnetic", "kind_of_order_is_decided_in_this_method": false}, "notes_on_the_results": {"notes": ["The remaining notes are on the crystal's structure and ground state.", "The magnetic order is undecided, since the lowest states are too close to rank with confidence.", "The gap depends on the order: in r²SCAN+rVV10 and on the same k-points, another state, with opposed spins and no net moment, has a gap that is 0.06 eV wider."]}, "run_times": {"this_property": ["Our DFT code, r²SCAN+rVV10 single point with density of states (44 atoms, 36 k-points, 378-point k-mesh for the density of states, spin-polarised): 2.0 min on 16 vCPUs (AMD EPYC)."]}}